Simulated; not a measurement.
{"formula": "MnTh2N4", "space_group": "I4/mmm", "property": "Bader charges", "method": {"name": "r²SCAN, with Bader's analysis of the density", "program": "our DFT code", "known_error": "In our tests on over 100 crystals, our DFT code's and VASP's mean charges of an element differed by 0.01 e in the median, and by about 0.3 e at most, in perchlorates, where our DFT code's match a calculation with all the electrons."}, "notes": ["Sites are numbered by element in the order of the structure's list, and are given only where an element's atoms differ by 0.05 e or more.", "A Bader charge is not an oxidation state: in a salt it's usually smaller, and in an alloy it also counts how the atoms share the space.", "Our own script averages the atoms' charges, and gives any maximum of the density on a bond between two like atoms of a non-metal or metalloid to those atoms.", "The values leave out spin–orbit coupling.", "The remaining notes are on the crystal's structure and ground state.", "r²SCAN can choose the wrong magnetic order, or give one to a crystal that really has none."], "caution": "The crystal's structure or ground state is in some doubt; see the notes after the results.", "structure": {"cell": {"a": 3.81, "c": 12.493}, "sites": [["Mn", "2a", 0, 0, 0], ["Th", "4e", 0, 0, 0.3607], ["N", "4c", 0, 0.5, 0], ["N", "4e", 0, 0, 0.1713]], "relaxed_in": "r²SCAN", "starting_structure": "a guess, made by putting other elements into another crystal's structure, and relaxing or resizing it with learned potentials"}, "values": {"mean_charges_e": {"Mn": 1.63, "Th": 2.45, "N": -1.63}, "charges_of_unlike_sites_e": {"N1": -1.56, "N2": -1.7}, "mean_basin_volumes_Å3": {"Mn": 6.9, "Th": 17.6, "N": 12.2}}, "ground_state": {"method": "r²SCAN", "program": "our DFT code", "energy_above_hull_meV_per_atom": 0, "magnetic_order": "antiferromagnetic"}, "notes_on_the_results": {"notes": ["The remaining notes are on the crystal's structure and ground state.", "Calculated moments can open a gap as narrow as this crystal's in one that is really a metal, as r²SCAN's do in TaSe₂, though a real gap may also be wider."]}, "run_times": {"this_property": ["Our DFT code, r²SCAN single point with Bader charges (14 atoms, 200 k-points, spin-polarised): 8 s on 16 vCPUs (AMD EPYC)."]}}